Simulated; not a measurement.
{"formula": "Ba(PF6)F", "space_group": "P-1", "property": "orbital make-up of the electronic states", "method": {"name": "r²SCAN, with Löwdin's projections of the states", "program": "our DFT code", "known_error": "In our tests on 61 crystals, our DFT code and VASP agreed within 0.05 eV on a centre and 1 point on a share nine times in ten, but another choice of orbitals often changes a share by 10 to 60% of itself, and typically moves a centre by 0.1 eV, or by 0.3 for an early metal's d and 0.7 for a metal's p."}, "notes": ["Our DFT code projects the states on free atoms' orbitals, made orthogonal by Löwdin's method, and our own script averages over energy, so counts and shares are approximate.", "A shell's centre is the mean energy of the middle 80% of its filled states, over all its element's atoms, and its marks are the means around their 10% and 90% points. Its count includes its share of the bonds, so a formally empty shell has one too.", "What a shell has below the lowest energy that is counted, as in the 2s bands of N, O and F, is left out, so its count can be short.", "Energies are from the valence-band top, and states are counted down to −12 eV, or −17 for Ba 5p. A shell may have gaps between its marks, so its centre is a mean and needn't be a level. Weight in a distant band can pull a mark far out, and the centre too.", "The shares of the highest filled and the lowest empty state are means over any states that are degenerate with them. Those within 0.3 eV can differ, since a flatter band nearby can outweigh that state.", "The empty d shell of Ba is projected on for the shares, and not for the counts.", "The d shell of Ba is wide enough to take in part of the neighbours' states, so its weight in the filled states can be too high.", "These states are calculated without spin–orbit coupling, which would split Ba 5p.", "The remaining notes are on the crystal's structure and ground state.", "The gap of a halide in r²SCAN is typically 25 to 35% too narrow, by our tests."], "caution": "Some of these results are doubtful; see the notes after them.", "values": {"filled_shells": {"Ba 5p": {"electrons_per_atom": 5.9, "centre_eV": -8.97, "lower_mark_eV": -9.3, "upper_mark_eV": -7.7}, "P 3p": {"electrons_per_atom": 0.8, "centre_eV": -6.74, "lower_mark_eV": -6.9, "upper_mark_eV": -6.4}, "F 2p": {"electrons_per_atom": 5.6, "centre_eV": -3.23, "lower_mark_eV": -6.8, "upper_mark_eV": -0.8}}, "shares_within_0.3_eV_of_the_valence_band_top_percent": {"F 2p": 94, "Ba 5d": 2, "the rest": 4}, "shares_within_0.3_eV_of_the_conduction_band_bottom_percent": {"F 2p": 10, "Ba 5d": 8, "the rest": 81}, "shares_of_the_highest_filled_state_percent": {"F 2p": 92, "Ba 5d": 3, "the rest": 5}, "shares_of_the_lowest_empty_state_percent": {"F 2p": 9, "Ba 5d": 7, "the rest": 84}}, "structure": {"cell": {"a": 4.705, "b": 7.306, "c": 7.516, "alpha": 106.23, "beta": 102.12, "gamma": 90.3}, "sites": [["Ba", "2i", 0.1691, 0.3317, 0.2772], ["P", "2i", 0.3576, 0.1907, 0.7951], ["F", "2i", 0.1096, 0.0691, 0.8459], ["F", "2i", 0.1492, 0.1808, 0.5941], ["F", "2i", 0.2149, 0.386, 0.8942], ["F", "2i", 0.2837, 0.5905, 0.5946], ["F", "2i", 0.3951, 0.6865, 0.2478], ["F", "2i", 0.4367, 0.7954, 0.9973], ["F", "2i", 0.5048, 0.0045, 0.2964]], "relaxed_in": "r²SCAN", "starting_structure": "a guess, made by putting other elements into another crystal's structure, and relaxing or resizing it with learned potentials"}, "ground_state": {"method": "r²SCAN", "program": "our DFT code", "energy_above_hull_meV_per_atom": 0, "magnetic_order": "none"}, "notes_on_the_results": {"notes": ["The highest energy at which Ba 5p holds most of the states is −8.43 eV, and the next band begins 1.45 eV above that.", "The rest of the states lies in shells that aren't named, such as most elements' outer s, or in no orbital, as between the atoms. At the conduction-band bottom it is so large that the named shells are a poor description. Most metals' empty p shells aren't projected on, so their neighbours' counts and shares take in part of that weight."]}, "run_times": {"this_property": ["Our DFT code, r²SCAN single point with density of states, 2 runs (18 atoms, 96 k-points, 768-point k-mesh for the density of states): 35 to 41 s each on 16 vCPUs (AMD EPYC).", "Of these, the runs added for the analysis of the shells (methods run: r²SCAN) used 9.3 vCPU-minutes.", "Of these, the runs added for the analysis of the band edges (methods run: r²SCAN) used 11 vCPU-minutes.", "A calculation may also rest on runs that weren't added for it."]}}